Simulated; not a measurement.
{"formula": "Ra2PuS6", "space_group": "P4_2/nmc", "property": "Bader charges", "method": {"name": "r²SCAN+rVV10, with Bader's analysis of the density", "program": "our DFT code", "known_error": "In our tests on over 100 crystals, our DFT code's and VASP's mean charges of an element differed by 0.01 e in the median, and by about 0.3 e at most, in perchlorates, where our DFT code's match a calculation with all the electrons."}, "notes": ["Sites are numbered by element in the order of the structure's list, and are given only where an element's atoms differ by 0.05 e or more.", "A Bader charge is not an oxidation state: in a salt it's usually smaller, and in an alloy it also counts how the atoms share the space.", "Our own script averages the atoms' charges, and gives any maximum of the density on a bond between two like atoms of a non-metal or metalloid to those atoms.", "The values leave out spin–orbit coupling.", "The remaining notes are on the crystal's structure and ground state.", "Nearly all the compounds of Ra from which the hull is built are copies of like elements' compounds, so a missing competing phase is likelier than usual.", "A partly filled 5f shell has several states in r²SCAN, and a calculation can end in one that is up to 0.1 eV per atom above the lowest, with another gap and another ranking of the magnetic orders.", "r²SCAN puts the filled 5f levels of plutonium too high and the empty ones too low, so the real gap may be much wider than r²SCAN's.", "With spin–orbit coupling a gap in r²SCAN+rVV10 is usually too narrow, so it needn't be nearer the real one than the gap without.", "r²SCAN+rVV10 can choose the wrong magnetic order, or give one to a crystal that really has none."], "caution": "The crystal's structure or ground state is in some doubt; see the notes after the results.", "structure": {"origin_choice": 2, "cell": {"a": 5.511, "c": 15.95}, "sites": [["Ra", "4c", 0.75, 0.25, 0.1171], ["Pu", "2a", 0.75, 0.25, 0.75], ["S", "4d", 0.25, 0.25, 0.2302], ["S", "8g", 0.25, 0.5627, 0.4143]], "relaxed_in": "r²SCAN+rVV10", "starting_structure": "a guess, made by putting other elements into another crystal's structure, with its cell estimated from like compounds, by learned potentials and a fit to DFT's volumes"}, "values": {"mean_charges_e": {"Ra": 1.54, "Pu": 1.95, "S": -0.84}, "charges_of_unlike_sites_e": {"S1": -1.22, "S2": -0.65}, "mean_basin_volumes_Å3": {"Ra": 29.5, "Pu": 18.2, "S": 27.5}}, "ground_state": {"method": "r²SCAN+rVV10", "program": "our DFT code", "energy_above_hull_meV_per_atom": 0, "magnetic_order": "antiferromagnetic", "kind_of_order_is_decided_in_this_method": false}, "notes_on_the_results": {"notes": ["The remaining notes are on the crystal's structure and ground state.", "The ground state's moments on plutonium are the spins alone, without the orbital moments that spin–orbit coupling brings. The real moments on plutonium, and their order, may be quite different, or they may vanish.", "The magnetic order is undecided, since the lowest states are too close to rank with confidence.", "A distortion to a lower symmetry strains the crystal by up to 0.7% and shifts atoms by up to 0.03 Å, which is averaged out in the structure that is given."]}, "run_times": {"this_property": ["Our DFT code, r²SCAN+rVV10 single point with Bader charges (36 atoms, 48 k-points, spin-polarised): 4.7 min on 16 vCPUs (Intel Xeon)."]}}